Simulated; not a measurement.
{"series": "Ordered monolayers: R = 1H,1H,2H,2H-perfluorodecyl; R–SO₃H → RSO₃* + H*", "what_changes": "the face", "about": "These values are gathered from the members' own records, and the series may have further members that aren't given here. A pair of members is compared in the methods that have both. The methods disagree on it if two put it in opposite orders, each by more than any stated margin, and it's otherwise too close to tell if one is within that margin. Signs are counted likewise. A percentage is null where the mean size is within the margin. Agreement between methods doesn't show that they're right.", "quantities": [{"quantity": "the energy of the equation, per molecule, in eV", "members": [{"member": "bare AlN(10-10)", "note": "At 3.24 molecules per nm².", "rev-vdW-DF2": -5.6, "r²SCAN+rVV10": -6.08, "optB88-vdW": -6.26, "BEEF-vdW": -5.65}, {"member": "bare Cu₂O(111)", "note": "At 3.23 molecules per nm². One of the face's Cu has moved by 1.5 Å under the layer, and the values include that change of the face.", "rev-vdW-DF2": -2.82, "r²SCAN+rVV10": -3.22, "optB88-vdW": -3.49, "BEEF-vdW": -2.88}, {"member": "bare GaN(10-10)", "note": "At 3.04 molecules per nm².", "rev-vdW-DF2": -4.48, "r²SCAN+rVV10": -4.96, "optB88-vdW": -5.12, "BEEF-vdW": -4.49}, {"member": "bare MgO(100)", "note": "At 3.25 molecules per nm².", "rev-vdW-DF2": -2.69, "r²SCAN+rVV10": -3.13, "optB88-vdW": -3.3, "BEEF-vdW": -2.71}, {"member": "bare RuO₂(110)", "note": "At 3.40 molecules per nm². A run with spin in rev-vdW-DF2, on the relaxations' k-points, kept 2.1 μB a cell, which the values leave out.", "rev-vdW-DF2": -3.14, "r²SCAN+rVV10": -3.57, "optB88-vdW": -3.75, "BEEF-vdW": -2.83}, {"member": "bare anatase TiO₂(101)", "note": "At 3.45 molecules per nm².", "rev-vdW-DF2": -2.4, "r²SCAN+rVV10": -2.74, "optB88-vdW": -3.03, "BEEF-vdW": -2.3}, {"member": "bare hexagonal La₂O₃(0001)", "note": "At 2.99 molecules per nm². One of the face's O has moved by 0.9 Å under the layer, and the values include that change of the face.", "rev-vdW-DF2": -3.21, "r²SCAN+rVV10": -3.67, "optB88-vdW": -3.81, "BEEF-vdW": -3.11}, {"member": "bare monoclinic HfO₂(-111)", "note": "At 3.44 molecules per nm².", "rev-vdW-DF2": -3.4, "r²SCAN+rVV10": -3.94, "optB88-vdW": -4.07, "BEEF-vdW": -3.15}, {"member": "bare monoclinic HfO₂(001)", "note": "At 3.79 molecules per nm².", "rev-vdW-DF2": -3.49, "r²SCAN+rVV10": -4.0, "optB88-vdW": -4.19, "BEEF-vdW": -3.08}, {"member": "bare monoclinic WO₃(001)", "note": "At 3.69 molecules per nm². Protons moved as it relaxed. In each cell the molecules have given 1 to the face, where by the equation they give 2. The values are of the relaxed structure.", "rev-vdW-DF2": -2.09, "r²SCAN+rVV10": -2.34, "optB88-vdW": -2.71, "BEEF-vdW": -1.82}, {"member": "bare monoclinic ZrO₂(-111)", "note": "At 3.38 molecules per nm².", "rev-vdW-DF2": -3.26, "r²SCAN+rVV10": -3.76, "optB88-vdW": -3.93, "BEEF-vdW": -3.05}, {"member": "bare monoclinic ZrO₂(001)", "note": "At 3.73 molecules per nm².", "rev-vdW-DF2": -3.37, "r²SCAN+rVV10": -3.82, "optB88-vdW": -4.07, "BEEF-vdW": -2.99}, {"member": "bare rutile GeO₂(110)", "note": "At 3.74 molecules per nm².", "rev-vdW-DF2": -2.56, "r²SCAN+rVV10": -3.09, "optB88-vdW": -3.19, "BEEF-vdW": -2.27}, {"member": "bare rutile SnO₂(110)", "note": "At 3.11 molecules per nm².", "rev-vdW-DF2": -3.15, "r²SCAN+rVV10": -3.7, "optB88-vdW": -3.72, "BEEF-vdW": -2.99}, {"member": "bare rutile TiO₂(110)", "note": "At 3.49 molecules per nm².", "rev-vdW-DF2": -2.42, "r²SCAN+rVV10": -2.82, "optB88-vdW": -3.02, "BEEF-vdW": -2.11}, {"member": "bare wurtzite ZnO(10-10)", "note": "At 2.98 molecules per nm².", "rev-vdW-DF2": -3.42, "r²SCAN+rVV10": -3.84, "optB88-vdW": -4.06, "BEEF-vdW": -3.52}, {"member": "bare α-Al₂O₃(0001)", "note": "At 3.41 molecules per nm².", "rev-vdW-DF2": -3.35, "r²SCAN+rVV10": -3.78, "optB88-vdW": -4.08, "BEEF-vdW": -3.29}, {"member": "bare α-Al₂O₃(1-102)", "note": "At 3.08 molecules per nm².", "rev-vdW-DF2": -3.94, "r²SCAN+rVV10": -4.39, "optB88-vdW": -4.53, "BEEF-vdW": -3.79}, {"member": "bare β-Ga₂O₃(010)", "note": "At 2.91 molecules per nm². The values are for the face as it was prepared, unless a doubt says otherwise. ", "rev-vdW-DF2": -3.47, "r²SCAN+rVV10": -4.02, "optB88-vdW": -4.07, "BEEF-vdW": -3.27}, {"member": "bare β-Ga₂O₃(010), rebuilt into ridges", "note": "At 2.91 molecules per nm². ", "rev-vdW-DF2": -3.39, "r²SCAN+rVV10": -4.01, "optB88-vdW": -4.03, "BEEF-vdW": -3.14}], "agreement": {"margin": 0.1, "r²SCAN+rVV10 against rev-vdW-DF2": {"on_each_member's_sign": {"agree": 20, "disagree": 0}, "on_each_pair's_order": {"agree": 160, "disagree": 0, "too_close_to_tell": 30}, "mean_difference": -0.461, "mean_absolute_difference_as_percent_of_the_mean_size": 14.1, "mean_absolute_difference_in_changes_between_members_as_percent_of_their_mean_size": 11.3}, "optB88-vdW against rev-vdW-DF2": {"on_each_member's_sign": {"agree": 20, "disagree": 0}, "on_each_pair's_order": {"agree": 164, "disagree": 0, "too_close_to_tell": 26}, "mean_difference": -0.639, "mean_absolute_difference_as_percent_of_the_mean_size": 19.5, "mean_absolute_difference_in_changes_between_members_as_percent_of_their_mean_size": 5.9}, "BEEF-vdW against rev-vdW-DF2": {"on_each_member's_sign": {"agree": 20, "disagree": 0}, "on_each_pair's_order": {"agree": 150, "disagree": 2, "too_close_to_tell": 38}, "mean_difference": 0.16, "mean_absolute_difference_as_percent_of_the_mean_size": 5.6, "mean_absolute_difference_in_changes_between_members_as_percent_of_their_mean_size": 22.1}}}, {"quantity": "the change of work function, in eV"}]}